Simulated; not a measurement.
{"material": "Fd-3m ZnRh₂O₄(110) on P-4m2 InGaAs₂(100) [zincblende (110)]", "family": "junctions of semiconductors and insulators", "design": {"substrate": "InGaAs2", "film": "ZnRh2O4", "fit": 1}, "method": "One abrupt interface between two stoichiometric slabs in vacuum, at 0 K, with the film strained to the substrate. Indices are on the axes of each space group's standard setting. Each crystal was relaxed beforehand in r²SCAN+rVV10 in VASP. The learned potential PET-MAD ranked its faces and endings, and with D3 chose the arrangement, and but for magnetic metals and some other magnets set the film's thinning and inner displacements and each slab's far face, which DFT holds as they are. r²SCAN+rVV10 in our DFT code (PAW, 480 eV, dipole correction) relaxed up to 6 Å on each side of the interface, and the same atoms of each slab alone, for up to three pairs of endings. The values are those of the pair with the highest work of separation less the cost of its two cuts, which is the potential's less what the bare slabs gain in DFT. Band edges are those of the unstrained bulk crystals in HSE06, plus any spin–orbit shift from r²SCAN in VASP, lined up by the atoms' potentials in each slab's middle, and followed to the interface along any field there.", "check_against_measurements": {"summary": "The valence offsets were compared with published measurements on 103 pairs, whatever face was measured, and the conduction offsets on 40, many of them derived from measured gaps. They were 0.91 and 0.93 eV off (root mean square). Half of the valence offsets were within 0.38 eV, but 19 missed by over 1 eV, and the worst by 3.9 eV. Sorted afterwards, those with a face that is said to be made neutral by a partly filled plane, or with a warning of a field, did no better than predicting no change, and those with a gap of over 6 eV were about 1.2 eV off. The work and the dipole are unchecked. About a fifth of the library was added after this comparison: most of its magnets, ordered alloys and semimetals, every crystal of over 24 atoms, and those with Pr, Nd or a noble gas.", "properties": {"valence offset": {"bar": "missed, with a mean error in a change of 0.92 eV, against a bar of 0.35 and 1.76 for predicting no change", "least_change_taken_as_resolved": "0.95 eV"}, "conduction offset": {"bar": "missed, with a mean error in a change of 0.70 eV, against a bar of 0.35 and 1.42 for predicting no change", "least_change_taken_as_resolved": "0.95 eV"}}}, "known_limit": "Our DFT code often warns that a k-mesh, which is shifted off Γ, lacks the crystal's symmetry. For 107 bulk crystals with that warning, the HSE06 gaps were within 0.1 eV of VASP's. Its effect on the slabs is untested.", "warnings": ["Under this face, InGaAs₂'s ordered cell has planes with unlike shares of In and Ga, where a random alloy's are alike. So its bare levels and the values belong to this ordering and ending, and needn't be the alloy's.", "InGaAs₂ is a small ordered cell, which stands for a crystal whose mixed atoms are usually disordered. Its gap and band edges may differ from a random one's by a few tenths of an eV.", "Nothing tests how far the two crystals would react in time, or whether this interface could be grown. Other faces, endings or oxygen contents can give very different values."], "caution": "Some of these results are doubtful; see the notes after them.", "substrate": {"formula": "InGaAs2", "space_group": "P-4m2", "lattice_lengths_A": [4.129, 4.129, 5.929], "face": "(100)", "cells_in_the_ending": 1, "outer_planes_before_relaxing": "GaAs, InAs at 2.1 Å", "on_the_relaxed_bare_face": "each element's outermost atom lies at a depth of 0.0 Å for As, 0.8 Å for Ga and 2.2 Å for In", "hse06_gap_eV": 0.56, "r2scan_rvv10_gap_without_spin_orbit_coupling_eV": 0.33, "spin_orbit_coupling_included": true, "bare_ionisation_energy_eV": 5.18, "bare_electron_affinity_eV": 4.62}, "film": {"formula": "ZnRh2O4", "space_group": "Fd-3m", "lattice_lengths_A": [8.506, 8.506, 8.506], "face": "(110)", "cells_in_the_ending": 1, "outer_planes_before_relaxing": "ZnRhO₂, Rh₂O₄ at 1.5 Å (the cut goes through a plane of Zn₂Rh₂O₄, and leaves it partly filled, with ZnRhO₂)", "on_the_relaxed_bare_face": "each element's outermost atom lies at a depth of 0.0 Å for O, 0.3 Å for Rh and 0.6 Å for Zn", "note": "The lattice lengths are the unstrained crystal's, and the bare levels the strained film's.", "hse06_gap_eV": 2.93, "r2scan_rvv10_gap_without_spin_orbit_coupling_eV": 1.38, "spin_orbit_coupling_included": true, "bare_ionisation_energy_eV": 6.4, "bare_electron_affinity_eV": 3.46}, "fit": "1 cell of ZnRh₂O₄(110) on 2 of InGaAs₂(100), with [1-10] along [001], in 49.0 Å² and 160 atoms; the film is strained by −1.4% and −2.9% in the plane and +2.5% along its normal", "values": {"valence_offset_eV": -0.74, "conduction_offset_eV": 1.63, "work_of_separation_J_per_m2": 2.41, "shortest_distance_across_A": 1.83, "interface_dipole_eV": 0.48, "alignment": "straddling (type I), with the lower conduction edge in InGaAs₂ and the higher valence edge in InGaAs₂"}, "standard_errors": {}, "definitions": {"valence_offset_eV": "The film's valence edge less the substrate's.", "conduction_offset_eV": "The film's conduction edge less the substrate's.", "work_of_separation_J_per_m2": "The energy to part the interface into two relaxed slabs, with the film still strained.", "shortest_distance_across_A": "The shortest distance between an atom of the substrate and one of the film.", "interface_dipole_eV": "How far joining raises the film's levels against the substrate's, from where a common vacuum level puts them."}, "search": ["the learned potential PET-MAD, with D3's dispersion, relaxed 64 placings of 6 pairs of endings, and has a work of separation of 2.25 J/m² for this one", "InGaAs₂ ends, before relaxing and in one cell of its face, in GaAs, InAs at 2.1 Å", "ZnRh₂O₄ ends, before relaxing and in one cell of its face, in ZnRhO₂, Rh₂O₄ at 1.5 Å (the cut goes through a plane of Zn₂Rh₂O₄, and leaves it partly filled, with ZnRhO₂)", "InGaAs₂'s indices are on its ordered cell's axes, and its (100) is the (110) face of its parent zincblende"], "other_endings": ["in the same DFT with ZnRh₂O₄ ending in RhO₂, Zn₂Rh₂O₄ at 1.6 Å (the cut goes through a plane of Rh₂O₄, and leaves it partly filled, with RhO₂), which ranks 0.09 J/m² behind: valence offset −1.13 eV, conduction offset +1.25 eV, dipole +0.63 eV and work of separation 2.28 J/m², with a bare ionisation energy of 6.93 eV for ZnRh₂O₄ and O–Ga nearest across (its joined cell's furthest atom, of Ga, moved 0.80 Å; less sure, for states deep in a bare slab's gap)", "in the same DFT with InGaAs₂ ending in InAs, GaAs at 2.1 Å, which ranks 0.25 J/m² behind: valence offset −0.55 eV, conduction offset +1.83 eV, dipole +0.89 eV and work of separation 2.16 J/m², with a bare ionisation energy of 4.96 eV for InGaAs₂ and O–In nearest across (its joined cell's furthest atom, of Rh, moved 1.55 Å; less sure, for a field in a slab, states deep in a bare slab's gap, a rearranged joined cell and the start of a reaction or of mixing)"], "bonding": "shortest distance across 1.83 Å (O–Ga, the film's atom first); contacts within 1.17 times their covalent radii and 0.7 Å of both atoms' shortest: O–Ga 10.2 per nm² at 1.83–1.93 Å, Zn–As 2.0 per nm² at 2.35 Å, Rh–As 10.2 per nm² at 2.36–2.53 Å, Rh–In 2.0 per nm² at 2.72 Å", "structure": {"cell_A": [[0.0, 5.929, 0.0], [-8.257, 0.0, 0.0], [0.0, 0.0, 61.44]], "symbols": "In As Ga As In As Ga As In As Ga As In As Ga As In As Ga As In As Ga As In As Ga As In As Ga As In As Ga As In As Ga As In As Ga As In As Ga As Zn Rh O O O O Rh Rh O O Zn Zn Rh Rh O O O O O O Rh Rh O O Zn Zn Rh Rh O O O O O O Rh Rh O O Zn Zn Rh Rh O O O O O O Rh Rh O O Zn Zn Rh Rh O O O O O O Rh Rh O O Zn Zn Rh Rh O O O O O O Rh Rh O O Zn Zn Rh Rh O O O O O O Rh Rh O O Zn Zn Rh Rh O O O O O O Rh Rh O O Zn Rh O O", "substrate_atoms": 48, "positions_from_the_learned_potential_A": [[-4.13, 5.51, 7.28], [-2.07, 4.1, 6.64], [-2.06, 2.98, 8.84], [-4.13, 1.6, 8.89], [-4.13, 5.92, 10.98], [-2.06, 4.31, 10.96], [-2.06, 2.96, 13.03], [-4.13, 1.6, 13.03], [-4.13, 0.0, 15.09], [-2.06, 4.33, 15.09], [-2.06, 2.96, 17.16], [-4.13, 1.6, 17.16], [-4.13, 0.0, 19.22], [-2.06, 4.33, 19.22], [-2.06, 2.96, 21.28], [-4.13, 1.6, 21.28], [-4.13, 0.0, 23.35], [-2.06, 4.33, 23.35], [-2.03, 2.96, 25.4], [-4.11, 1.63, 25.39], [-4.19, 5.93, 27.39], [-2.15, 4.26, 27.63], [-2.85, 3.23, 29.85], [-4.45, 1.42, 29.57], [-0.01, 5.51, 7.28], [-6.2, 4.1, 6.64], [-6.19, 2.98, 8.84], [-8.26, 1.6, 8.89], [-8.26, 5.92, 10.98], [-6.19, 4.31, 10.96], [-6.19, 2.96, 13.03], [0.0, 1.6, 13.03], [0.0, 0.0, 15.09], [-6.19, 4.33, 15.09], [-6.19, 2.96, 17.16], [0.0, 1.6, 17.16], [0.0, 0.0, 19.22], [-6.19, 4.33, 19.22], [-6.19, 2.96, 21.28], [0.0, 1.6, 21.28], [0.0, 0.0, 23.35], [-6.19, 4.33, 23.35], [-6.21, 2.92, 25.37], [-0.0, 1.54, 25.47], [-8.21, 5.73, 27.48], [-6.13, 4.21, 27.42], [-5.9, 3.49, 29.88], [-0.38, 1.87, 29.27], [-5.44, 1.98, 54.23], [-2.04, 1.42, 54.61], [-0.2, 1.92, 54.67], [-4.04, 0.98, 54.8], [-2.16, 2.9, 53.33], [-2.07, 5.88, 53.32], [-4.05, 5.81, 53.12], [-0.16, 3.01, 53.13], [-6.36, 2.97, 53.01], [-6.1, 5.93, 52.97], [-1.1, 0.03, 51.64], [-3.06, 2.9, 51.61], [-6.22, 4.45, 51.59], [-6.23, 1.47, 51.58], [-4.21, 1.25, 51.63], [-8.24, 1.69, 51.61], [-4.18, 4.52, 51.54], [-8.24, 4.36, 51.55], [-6.17, 5.91, 50.19], [-6.28, 2.97, 50.17], [-0.03, 2.98, 50.05], [-4.15, 5.9, 50.05], [-2.12, 0.0, 49.92], [-2.06, 2.96, 49.91], [-5.21, 2.96, 48.51], [-7.22, 0.0, 48.51], [-2.09, 1.48, 48.51], [-2.09, 4.44, 48.51], [-0.06, 4.3, 48.51], [-4.12, 4.58, 48.51], [-0.07, 1.62, 48.52], [-4.11, 1.33, 48.51], [-2.05, 2.96, 47.11], [-2.13, 5.93, 47.11], [-4.16, 5.93, 46.97], [-0.02, 2.96, 46.97], [-6.26, 2.96, 46.84], [-6.18, 5.93, 46.83], [-1.09, 5.92, 45.43], [-3.09, 2.96, 45.43], [-6.22, 4.44, 45.43], [-6.22, 1.48, 45.43], [-4.19, 1.34, 45.43], [-8.25, 1.62, 45.43], [-4.2, 4.59, 45.43], [-8.24, 4.3, 45.43], [-6.18, 5.92, 44.03], [-6.26, 2.96, 44.03], [-0.03, 2.96, 43.89], [-4.15, 5.92, 43.89], [-2.13, 5.93, 43.75], [-2.05, 2.96, 43.75], [-5.21, 2.96, 42.35], [-7.22, 0.0, 42.35], [-2.09, 1.48, 42.35], [-2.09, 4.44, 42.35], [-0.06, 4.3, 42.35], [-4.12, 4.58, 42.35], [-0.07, 1.62, 42.35], [-4.11, 1.33, 42.35], [-2.05, 2.96, 40.95], [-2.13, 5.93, 40.95], [-4.16, 5.93, 40.81], [-0.02, 2.96, 40.81], [-6.26, 2.96, 40.67], [-6.18, 5.93, 40.67], [-1.09, 5.92, 39.27], [-3.09, 2.96, 39.27], [-6.22, 4.44, 39.27], [-6.22, 1.48, 39.27], [-4.19, 1.34, 39.27], [-8.25, 1.62, 39.27], [-4.2, 4.59, 39.27], [-8.24, 4.3, 39.27], [-6.18, 5.92, 37.87], [-6.26, 2.96, 37.87], [-0.03, 2.96, 37.73], [-4.15, 5.92, 37.73], [-2.13, 5.93, 37.59], [-2.05, 2.96, 37.59], [-5.21, 2.96, 36.19], [-7.22, 0.0, 36.19], [-2.09, 1.48, 36.19], [-2.09, 4.44, 36.19], [-0.06, 4.3, 36.19], [-4.12, 4.58, 36.19], [-0.07, 1.62, 36.19], [-4.11, 1.33, 36.19], [-2.05, 2.96, 34.8], [-2.13, 5.92, 34.8], [-4.14, 5.92, 34.65], [-0.04, 2.96, 34.64], [-6.27, 2.95, 34.54], [-6.16, 5.92, 34.54], [-1.15, 5.88, 33.09], [-3.06, 2.96, 33.07], [-6.21, 4.43, 33.15], [-6.22, 1.47, 33.16], [-4.19, 1.34, 33.1], [-0.02, 1.6, 33.12], [-4.18, 4.57, 33.17], [-8.23, 4.31, 33.12], [-6.16, 5.93, 31.81], [-6.26, 2.92, 31.77], [-0.02, 2.9, 31.48], [-4.13, 0.04, 31.5], [-2.17, 0.26, 31.47], [-2.02, 3.19, 31.47], [-7.63, 0.16, 30.57], [-1.99, 0.11, 29.49], [-7.64, 4.24, 30.08], [-4.31, 4.44, 30.18]], "relaxed_positions_A": [[-4.13, 5.51, 7.28], [-2.07, 4.1, 6.64], [-2.06, 2.98, 8.84], [-4.13, 1.6, 8.89], [-4.13, 5.92, 10.98], [-2.06, 4.31, 10.96], [-2.06, 2.96, 13.03], [-4.13, 1.6, 13.03], [-4.13, 0.0, 15.09], [-2.06, 4.33, 15.09], [-2.06, 2.96, 17.16], [-4.13, 1.6, 17.16], [-4.13, 0.0, 19.22], [-2.06, 4.33, 19.22], [-2.06, 2.96, 21.28], [-4.13, 1.6, 21.28], [-4.13, 0.0, 23.35], [-2.06, 4.33, 23.35], [-2.04, 3.0, 25.45], [-4.14, 1.65, 25.38], [-4.35, 5.88, 27.31], [-2.27, 4.34, 27.57], [-2.85, 3.31, 29.9], [-3.76, 1.16, 29.52], [-0.01, 5.51, 7.28], [-6.2, 4.1, 6.64], [-6.19, 2.98, 8.84], [-8.26, 1.6, 8.89], [-8.26, 5.92, 10.98], [-6.19, 4.31, 10.96], [-6.19, 2.96, 13.03], [0.0, 1.6, 13.03], [0.0, 0.0, 15.09], [-6.19, 4.33, 15.09], [-6.19, 2.96, 17.16], [0.0, 1.6, 17.16], [0.0, 0.0, 19.22], [-6.19, 4.33, 19.22], [-6.19, 2.96, 21.28], [0.0, 1.6, 21.28], [0.0, 0.0, 23.35], [-6.19, 4.33, 23.35], [-6.24, 2.91, 25.37], [-0.04, 1.55, 25.44], [-8.23, 5.85, 27.49], [-6.28, 4.16, 27.5], [-6.1, 3.86, 30.01], [-0.43, 1.92, 29.3], [-5.4, 1.98, 54.29], [-2.0, 1.42, 54.67], [-0.16, 1.93, 54.72], [-4.0, 0.99, 54.86], [-2.12, 2.91, 53.38], [-2.03, 5.89, 53.38], [-4.01, 5.82, 53.17], [-0.12, 3.02, 53.19], [-6.33, 2.98, 53.06], [-6.06, 5.94, 53.03], [-1.06, 0.04, 51.7], [-3.02, 2.91, 51.67], [-6.18, 4.46, 51.64], [-6.19, 1.47, 51.64], [-4.17, 1.26, 51.69], [-8.2, 1.7, 51.67], [-4.14, 4.53, 51.6], [-8.2, 4.37, 51.61], [-6.13, 5.92, 50.25], [-6.24, 2.98, 50.22], [0.01, 2.99, 50.1], [-4.11, 5.91, 50.1], [-2.08, 0.01, 49.97], [-2.02, 2.97, 49.97], [-5.17, 2.97, 48.57], [-7.18, 0.01, 48.57], [-2.05, 1.49, 48.57], [-2.05, 4.45, 48.57], [-0.02, 4.31, 48.57], [-4.08, 4.59, 48.57], [-0.03, 1.63, 48.57], [-4.07, 1.34, 48.57], [-2.01, 2.97, 47.17], [-2.09, 5.94, 47.17], [-4.12, 5.94, 47.03], [0.01, 2.97, 47.03], [-6.22, 2.97, 46.89], [-6.14, 5.93, 46.89], [-1.05, 5.93, 45.49], [-3.05, 2.97, 45.49], [-6.18, 4.45, 45.49], [-6.18, 1.49, 45.49], [-4.15, 1.35, 45.49], [-8.21, 1.63, 45.49], [-4.16, 4.6, 45.49], [-8.2, 4.31, 45.49], [-6.14, 5.93, 44.09], [-6.22, 2.97, 44.09], [0.01, 2.97, 43.95], [-4.11, 5.93, 43.95], [-2.09, 5.94, 43.81], [-2.01, 2.97, 43.81], [-5.17, 2.97, 42.41], [-7.18, 0.01, 42.41], [-2.05, 1.49, 42.41], [-2.05, 4.45, 42.41], [-0.02, 4.31, 42.41], [-4.08, 4.59, 42.41], [-0.03, 1.63, 42.41], [-4.07, 1.34, 42.41], [-2.01, 2.97, 41.01], [-2.09, 5.94, 41.0], [-4.12, 5.94, 40.87], [0.01, 2.97, 40.87], [-6.22, 2.97, 40.73], [-6.14, 5.93, 40.73], [-1.05, 5.93, 39.33], [-3.05, 2.97, 39.33], [-6.18, 4.45, 39.33], [-6.18, 1.49, 39.33], [-4.15, 1.35, 39.33], [-8.21, 1.63, 39.33], [-4.16, 4.6, 39.33], [-8.2, 4.31, 39.33], [-6.14, 5.93, 37.93], [-6.22, 2.97, 37.92], [0.01, 2.97, 37.79], [-4.11, 5.93, 37.79], [-2.09, 5.94, 37.65], [-2.01, 2.97, 37.65], [-5.17, 2.97, 36.25], [-7.18, 0.01, 36.24], [-2.05, 1.49, 36.25], [-2.05, 4.45, 36.24], [-0.02, 4.31, 36.25], [-4.08, 4.59, 36.24], [-0.03, 1.63, 36.25], [-4.07, 1.34, 36.25], [-2.01, 2.97, 34.85], [-2.09, 5.93, 34.86], [-4.1, 5.94, 34.7], [0.01, 2.96, 34.7], [-6.23, 2.96, 34.57], [-6.13, 5.95, 34.56], [-1.09, 5.89, 33.19], [-3.04, 2.98, 33.17], [-6.17, 4.45, 33.18], [-6.15, 1.49, 33.17], [-4.11, 1.34, 33.14], [0.04, 1.6, 33.14], [-4.16, 4.59, 33.22], [-8.19, 4.31, 33.18], [-6.06, 5.92, 31.81], [-6.27, 2.98, 31.72], [-0.06, 2.97, 31.55], [-4.03, 0.0, 31.56], [-2.03, 0.13, 31.54], [-2.05, 3.2, 31.54], [-7.59, 0.46, 30.78], [-1.72, -0.15, 29.59], [-7.9, 4.51, 30.26], [-4.35, 4.39, 30.25]], "largest_force_eV_per_A": 0.045}, "notes_on_the_results": {"warnings": ["Alone, the slab of ZnRh₂O₄ carries a field, by which its bare levels were moved 0.32 eV.", "Alone, the slab of ZnRh₂O₄ has states deep in its gap, as a face that isn't fully reconstructed does. Its bare levels, the dipole and the work may therefore be far from a real surface's, and so may the line-up where the crystals hardly bond.", "The joined cell has rearranged, moving an atom of Rh in ZnRh₂O₄ by 1.4 Å, and another search could end elsewhere.", "The crystals have begun to react or mix, and the values include that. These atoms have lost at least half of their shortest bonds to their own crystal, and are bonded to the other: 1 Ga of InGaAs₂ (from As to O), 1 Rh of ZnRh₂O₄ (from O to As) and 1 O of ZnRh₂O₄ (from Rh to Ga)."]}, "run_times": ["structure search with the learned potential PET-MAD and D3 (160 atoms): 467 s on 16 vCPUs (Intel Xeon).", "r²SCAN+rVV10 potentials and edges of a bulk crystal in our DFT code, 2 runs (4 to 14 atoms): 6 to 10 s each on 16 vCPUs (AMD EPYC).", "HSE06 band edges of a bulk crystal in our DFT code, 2 runs (4 to 14 atoms): 7 to 31 s each on 16 vCPUs (AMD EPYC, Intel Xeon).", "r²SCAN+rVV10 relaxation of a slab in our DFT code, 7 runs (48 to 160 atoms): 56 to 3,091 s each on 16 vCPUs (AMD EPYC, Intel Xeon).", "r²SCAN+rVV10 single point of a slab in our DFT code, 7 runs (48 to 160 atoms): 42 to 309 s each on 16 vCPUs (AMD EPYC, Intel Xeon)."]}